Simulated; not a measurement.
{"property": "local vibrational modes of a defect", "host": "hafnon, HfSiO₄", "formula": "HfSiO4", "defect": "N on a site of O paired with P on a site of Si", "symbol": "N_O–P_Si", "charge": "+1", "space_group_of_the_host": "I4_1/amd", "series": ["Local modes of P on a site of Si paired with another defect, in hafnon, HfSiO₄", "Local modes of N_O–P_Si in hafnon, HfSiO₄, by charge", "Local modes of N_O–P_Si(+1) across hosts"], "method": "Every value is calculated by DFT, and not measured, in the plane-wave PAW program VASP 6.6.1, and is in the meta-GGA r²SCAN unless it's under another method's name. The cell has 96 sites, on the lattice of r²SCAN in our DFT code, with one mean-value k-point, a cutoff of 500 eV and the PAW files Hf_sv_GW, N_GW_new, O_GW_new, P_GW and Si. Its charge has a uniform background, and its forces no correction for that. Each run began with a rough one in PBEsol, from neutral atoms, whose mismatch in charge can set off a BRMIX warning there. The form and spin that it starts from were the lowest at this charge in HSE06, in a search of many sites, shapes and spins in our DFT code, on an earlier build, in which this charge is stable for some Fermi levels. That leaves out states whose carrier spreads into the host's bands. Such a search misses a lower form in about 4% of cases. r²SCAN relaxed that start, and moved each light atom (P#1 and N#2) by ±0.02 Å along three axes. The other force constants began as the perfect supercell's in r²SCAN, with guessed springs for new bonds. Those that a local mode needs were then calculated, by further moves along it, until at least 95% of it lay along calculated moves. That analysis is by our own code. To compare methods, the screened hybrid HSE06 and the GGAs PBEsol and RPBE were each set to relax the defect in that cell, and to move it there along the highest of those modes, up to three (only the highest of a degenerate set), allowing for a small change in their shape. All keep that one lattice. Each method's own would change its values. There is no dispersion term, spin–orbit coupling, temperature or zero-point expansion of the lattice.", "lab_check": "For modes of heavier atoms, r²SCAN passed a check against 45 measured lines in semiconductors, with none in an oxide. It found no mode for one. Its harmonic values of the rest were 2.0% off on average and 9% at worst, and its changes between defects in one host were 8% off, with the right sign in 269 of the 270 that were over 3%. HSE06 was about 2% off, and PBEsol and RPBE 3 to 4% too low. Over both H and heavier atoms, 45 isotope shifts were 4.6% off. Most of the measured lines were read in abstracts, reviews and tables, and no mode in a gap of the host's bands was among them.", "known_error": "In 95 defects in oxides, nitrides and other crystals with wide gaps, a cell of about twice this size changed local modes by 0.5% on average and 2.6% at most, but for one that relaxed otherwise. A 2×2×2 k-mesh changed those of about 120 defects by 0.2% on average and 3% at most. Harder PAW files at 950 eV changed 115 defects' modes by 0.5% on average and 7% at most. Moving every atom changed three defects' by at most 0.2%. A mode near a band's edge can count as local in one cell and not in another, and one can be missed if it's weakly localised, above all in a gap, or if it lies mostly on a displaced neighbour. Under 1,000 cm⁻¹ HSE06's values, which come from its forces, are now and then rough. ", "definitions": "A local mode here lies outside the perfect crystal's phonon bands (over 1% above their top, or in a gap and 2.5% clear of them), and has at least 30% of its kinetic energy on the light atoms and their neighbours. The defect's other atoms may have modes of their own, which are given apart, and only where they were calculated and lie over 2% above the bands. The point group is that of the atoms within about 3 Å of the defect, to 0.05 Å. Modes that it makes degenerate are given as one, at their mean, since the cell's shape and its k-points can split them, and can lower the point group too. Wavenumbers are harmonic unless they're called anharmonic, and are for each element's commonest isotope. Whether a mode shows in infrared absorption or Raman scattering isn't calculated. A light atom's force constants and own wavenumbers are with every other atom held, along its three principal axes, and aren't lines of a spectrum. Its quartiles are those of the wavenumbers among which its kinetic energy along that axis is shared once all atoms move. Inside the host's bands these are rough, since they rest mostly on the perfect crystal's force constants, and are no sharp lines. A small v is a vacancy.", "structure_in_r²SCAN": {"shape": "One P lies on a 4-fold site of Si, with 3 O at 1.54 Å and 1 N at 1.63 Å. One N lies on a 3-fold site of O, with 1 P at 1.63 Å, 2 Hf at 2.22 to 2.31 Å and 8 O at 2.42 to 2.84 Å. Those two atoms are 1.63 Å apart.", "point_group": "Cs", "atoms_Å": {"P#1": "0.000 0.000 0.000", "N#2": "0.000 -1.241 1.051", "O#3": "0.000 1.179 0.986", "O#4": "1.184 -0.015 -0.982", "O#5": "-1.184 -0.016 -0.982", "Hf#6": "0.000 -3.408 1.522", "Hf#7": "0.000 -0.070 3.047", "O#8": "0.000 -2.144 3.426"}, "largest_force_left_eV/Å": 0.003}, "electrons_in_r²SCAN": {"net_spin_μB": 1, "moments_in_the_atoms'_spheres_μB": {"N#2": 0.58}, "least_gap_within_one_spin_at_the_k_point_eV": 1.5, "energies_of_other_net_spins_above_it_unrelaxed_eV": {"3 μB": 5.9}}, "top_of_the_host's_phonon_bands_in_r²SCAN": "1117 cm⁻¹, from the force constants of a perfect cell of 180 sites. Those lack the long-range field of the longest longitudinal optical waves, which may lie higher, or in a gap. Without that field a gap among the optical bands can also close, and a mode in it then isn't listed.", "local_modes": [{"r²SCAN_wavenumber_cm⁻¹": 1131, "degeneracy": 1, "lies": "1% above the host's phonon bands, but so near them that the longest longitudinal optical waves, which the cell lacks, may reach it", "shares_of_its_kinetic_energy": {"P#1": 0.26, "O#3": 0.19, "O#4": 0.1, "O#5": 0.1, "N#2": 0.05}, "moves_for_a_longest_of_1": {"P#1": "0.00 -0.22 -0.81", "N#2": "0.00 -0.45 0.30", "O#3": "0.00 0.83 0.55", "O#4": "-0.60 0.01 0.43", "O#5": "0.60 0.01 0.43", "O#8": "0.00 0.18 -0.12"}, "changes_of_bonds_with_those_moves": {"P#1–O#3": 1.68, "P#1–O#5": -1.26, "P#1–O#4": -1.26, "P#1–N#2": 0.89, "N#2–Hf#6": -0.5, "N#2–O#3": 1.27, "N#2–O#8": -0.61, "N#2–O#5": -0.16, "N#2–O#4": -0.16}, "direction_of_P#1's_move": "15° from the c axis", "isotopes_in_r²SCAN": [{"change": "¹⁵N in place of ¹⁴N at N#2", "wavenumber_cm⁻¹": 1129, "shift_cm⁻¹": -1.5}], "by_method_cm⁻¹": {"r²SCAN": 1131, "HSE06": 1145, "PBEsol": 1100, "RPBE": 1114}, "methods'_range_as_%_of_their_mean": 4.0}], "light_atoms_in_r²SCAN": [{"atom": "P#1", "neighbours_Å": {"O#3": 1.537, "O#5": 1.538, "O#4": 1.538, "N#2": 1.626}, "principal_axes": [{"axis": "0.00 -0.25 -0.97", "force_constant_eV/Å²": 69.5, "own_wavenumber_cm⁻¹": 781, "quartiles_cm⁻¹": [360, 650, 1130]}, {"axis": "-1.00 0.00 0.00", "force_constant_eV/Å²": 54.5, "own_wavenumber_cm⁻¹": 692, "quartiles_cm⁻¹": [320, 520, 1060]}, {"axis": "0.00 -0.97 0.25", "force_constant_eV/Å²": 49.9, "own_wavenumber_cm⁻¹": 662, "quartiles_cm⁻¹": [330, 530, 990]}]}, {"atom": "N#2", "neighbours_Å": {"P#1": 1.626, "Hf#6": 2.218, "Hf#7": 2.314, "O#3": 2.421, "O#8": 2.541, "O#5": 2.652, "O#4": 2.652}, "principal_axes": [{"axis": "0.00 0.86 -0.51", "force_constant_eV/Å²": 43.7, "own_wavenumber_cm⁻¹": 922, "quartiles_cm⁻¹": [960, 1010, 1020]}, {"axis": "0.00 -0.51 -0.86", "force_constant_eV/Å²": 11.7, "own_wavenumber_cm⁻¹": 476, "quartiles_cm⁻¹": [370, 470, 540]}, {"axis": "1.00 0.00 0.00", "force_constant_eV/Å²": 7.17, "own_wavenumber_cm⁻¹": 373, "quartiles_cm⁻¹": [280, 370, 420]}]}], "bonds_by_method_Å": {"mean from P#1 to O#3, O#5 and O#4": {"r²SCAN": 1.538, "HSE06": 1.535, "PBEsol": 1.552, "RPBE": 1.55}, "N#2–P#1": {"r²SCAN": 1.626, "HSE06": 1.633, "PBEsol": 1.623, "RPBE": 1.624}}, "host_crystal": {"primitive_cell_Å": ["3.2906 3.2906 2.9854", "-3.2906 -3.2906 2.9854", "3.2906 -3.2906 -2.9854"], "supercell_matrices": {"96 sites": [[-2, 0, 0], [0, 0, -2], [-2, -2, -2]]}}, "run_times": ["r²SCAN relaxation, force constants and local modes, in VASP, in the small cell (96 atoms): 2,503 s on 32 vCPUs (AMD EPYC).", "HSE06 relaxation and displacements, in VASP, in the small cell (96 atoms): 3,199 s on 32 vCPUs (AMD EPYC).", "PBEsol relaxation and displacements, in VASP, in the small cell (96 atoms): 1,055 s on 16 vCPUs (Intel Xeon).", "RPBE relaxation and displacements, in VASP, in the small cell (96 atoms): 2,509 s on 16 vCPUs (Intel Xeon).", "r²SCAN single point at another spin, in VASP, in the small cell, begun again by direct minimisation as density mixing had failed (96 atoms): 3,332 s on 16 vCPUs (AMD EPYC)."]}